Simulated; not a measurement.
{"material": "P-3m1 Sb₂Te(0001) on R-3m KLuS₂(10-11)", "family": "metals on semiconductors and insulators", "design": {"substrate": "KLuS2", "film": "Sb2Te", "fit": 1}, "method": "One abrupt interface between two stoichiometric slabs in vacuum, at 0 K, with the film strained to the substrate. Each crystal was relaxed beforehand in r²SCAN+rVV10 in VASP. The learned potential PET-MAD ranked its faces and endings, and with D3 chose the arrangement, and but for a ferromagnet set the film's thinning and inner displacements and each slab's far face, which DFT holds as they are. r²SCAN+rVV10 in our DFT code (PAW, 480 eV, dipole correction) relaxed up to 6 Å on each side of the interface, and the same atoms of each slab alone, for up to three pairs of endings. The values are those of the pair with the highest work of separation less what its two cuts cost in the potential. Band edges are those of the unstrained bulk crystals in HSE06, plus any spin–orbit shift from r²SCAN in VASP, lined up by the atoms' potentials in each slab's middle, and followed to the interface along any field there.", "check_against_measurements": {"summary": "The barriers were compared with published measurements on 249 pairs, whatever face was measured and with a pair's two barriers related by its measured gap, and were 0.45 eV off for electrons and 0.53 for holes (root mean square), with the largest misses on wide gaps. Their differences between two substrates under one metal beat predicting none, though for electrons only narrowly without the gaps of over 5 eV, but those between two metals on one substrate didn't: they were 0.44 eV off against 0.38, though 70% of those measured at 0.2 eV or more had the right sign. The works were compared with those of 62 pairs, mostly from liquid drops on ceramics or glass and then raised by 28% (the median by which the solid metals' calculated surface energies exceed their liquids' measured surface tensions), and were 0.76 J/m² too high on average, most of all on nitrides, SiC and diamond, and their differences were worse than predicting none (1.04 against 0.54 J/m²). The dipole is unchecked. Where two metals' barriers were calculated to differ by 0.65 eV or more, the measured difference was typically a third of that, so a ranking of metals is the calculation's, and may not hold in real contacts. The 25 electron barriers that were calculated at 0.6 eV or less, with 1.5 eV or more for holes, were 0.5 eV too low on average. About a fifth of the library was added after this comparison: most of its magnets, ordered alloys and semimetals, every crystal of over 24 atoms, and those with Pr, Nd or a noble gas. Eleven electron barriers with those metals, seven of them Cr's, were then 0.77 eV off, or 0.43 without Cr on BN, which was 2.2 eV too low. Three more were stopped unfinished.", "properties": {"electron barrier": {"bar": "missed, with an error in a change of substrate of 0.63 eV, against a bar of 0.40 and 1.31 for predicting no change", "least_change_taken_as_resolved": "0.65 eV"}, "hole barrier": {"bar": "missed, with an error in a change of substrate of 0.80 eV, against a bar of 0.40 and 1.71 for predicting no change", "least_change_taken_as_resolved": "0.8 eV"}}, "failed": {"a barrier's change between two metals on one substrate": "an error of 0.44 eV, against a bar of 0.40 and 0.38 for predicting no change", "work of separation": "an error in a change of 1.04 J/m², against a bar of 0.45 and 0.54 for predicting no change"}}, "known_limit": "Against measurements of liquid metals on crystals with a gap, this method's works of separation did worse than predicting no change. They are those of ideal, clean faces, and can be many times the measured ones, above all on diamond, SiC and nitrides. Where our DFT code holds a lanthanide's 4f shell in the core, it uses pslibrary's PAW files with an added f projector. That projector was set by agreement with VASP, so a repeat in VASP isn't wholly independent. Where a line on other endings gives only their values, their warnings weren't printed. Such an ending may have a field, charge in its bands, next to no gap or rearranged atoms, as about half of those in a test of junctions did.", "warnings": ["KLuS₂'s bare levels, and so the dipole, are those of its partly filled plane, and may be far from a real surface's.", "The 4f electrons of Lu are held in the core, as for a trivalent atom.", "Nothing tests whether the two crystals would react, or whether this interface could be grown. Other faces, endings or oxygen contents can give very different values."], "substrate": {"formula": "KLuS2", "space_group": "R-3m", "lattice_lengths_A": [3.928, 3.928, 21.756], "face": "(10-11)", "cells_in_the_ending": 2, "outer_planes_before_relaxing": "K, S₂ at 0.8 Å, Lu₂ at 1.7 Å, S₂ at 2.6 Å", "hse06_gap_eV": 3.28, "spin_orbit_coupling_included": true, "bare_ionisation_energy_eV": 4.97, "bare_electron_affinity_eV": 1.69}, "film": {"formula": "Sb2Te", "space_group": "P-3m1", "lattice_lengths_A": [4.316, 4.316, 17.768], "face": "(0001)", "cells_in_the_ending": 1, "outer_planes_before_relaxing": "Sb, Sb at 1.5 Å", "bare_work_function_eV": 4.44}, "fit": "7 cells of Sb₂Te(0001) on 4 of KLuS₂(10-11), with [1-100] along [01-1-1], in 115.3 Å² and 159 atoms; the film is strained by +2.1% and +0.0% in the plane and −1.4% along its normal", "values": {"electron_barrier_eV": 1.72, "hole_barrier_eV": 1.56, "work_of_separation_J_per_m2": 0.24, "shortest_distance_across_A": 3.22, "interface_dipole_eV": 1.04}, "standard_errors": {"work_of_separation_J_per_m2": 0.01, "electron_barrier_eV": 0.2, "hole_barrier_eV": 0.2, "interface_dipole_eV": 0.15, "shortest_distance_across_A": 0.04}, "definitions": {"electron_barrier_eV": "The substrate's conduction edge less the Fermi level.", "hole_barrier_eV": "The Fermi level less the substrate's valence edge.", "work_of_separation_J_per_m2": "The energy to part the interface into two relaxed slabs, with the film still strained.", "shortest_distance_across_A": "The shortest distance between an atom of the substrate and one of the film.", "interface_dipole_eV": "How far joining raises the film's levels against the substrate's, from where a common vacuum level puts them.", "standard_errors": "Rough allowances for tied endings, a field in a slab or charge in r²SCAN's bands. They aren't statistical, and leave out the method's own error."}, "search": ["the learned potential PET-MAD, with D3's dispersion, relaxed 32 placings of 2 pairs of endings, and has a work of separation of 0.31 J/m² for this one", "KLuS₂(10-11) is made neutral by a partly filled outer plane, and ends, before relaxing and in 2 cells of its face, in K, S₂ at 0.8 Å, Lu₂ at 1.7 Å, S₂ at 2.6 Å", "Sb₂Te ends, before relaxing and in one cell of its face, in Sb, Sb at 1.5 Å"], "other_endings": ["in the same DFT with Sb₂Te ending in Te, Sb at 1.7 Å, which ranks 0.01 J/m² behind: electron barrier 2.11 eV, hole barrier 1.17 eV, dipole +0.75 eV and work of separation 0.22 J/m²", "another pair of endings ties with the first, in this ranking or in the potential's alone, so its values could have come first"], "bonding": "shortest distance across 3.22 Å (Sb–K, the film's atom first); contacts within 1.17 times their covalent radii and 0.7 Å of both atoms' shortest: Sb–K 5.2 per nm² at 3.22–3.91 Å", "structure": {"cell_A": [[-1.964, 7.34, 0.0], [-13.749, -7.34, 0.0], [0.0, 0.0, 51.2]], "symbols": "K S S Lu Lu S S K K S S Lu Lu S S K K S S Lu Lu S S K K S S Lu Lu S S K K S S Lu Lu S S K K S S Lu Lu S S K K S S Lu Lu S S K K S S Lu Lu S S K K S S Lu Lu S S K K S S Lu Lu S S K K S S Lu Lu S S K K S S Lu Lu S S K Te Sb Te Sb Te Sb Sb Sb Sb Te Sb Te Sb Te Sb Sb Sb Sb Te Sb Te Sb Te Sb Sb Sb Sb Te Sb Te Sb Te Sb Sb Sb Sb Te Sb Te Sb Te Sb Sb Sb Sb Te Sb Te Sb Te Sb Sb Sb Sb Te Sb Te Sb Te Sb Sb Sb Sb", "substrate_atoms": 96, "positions_from_the_learned_potential_A": [[-5.92, 4.39, 6.88], [-1.99, -0.79, 7.75], [-5.87, -0.71, 7.7], [-7.87, 0.52, 8.78], [-3.91, 0.58, 8.82], [-5.91, 2.35, 9.48], [-1.95, 2.3, 9.52], [-3.89, 4.63, 10.22], [-5.93, -2.7, 10.2], [-1.95, 6.96, 11.2], [-3.94, -0.38, 11.21], [-5.89, 1.32, 12.01], [-1.96, 1.31, 12.01], [-3.93, 2.91, 12.91], [-7.86, 2.91, 12.91], [-1.96, 5.24, 13.69], [-5.89, 5.24, 13.69], [-5.89, 0.22, 14.48], [-1.96, 0.22, 14.48], [-3.93, 1.83, 15.37], [-7.86, 1.83, 15.37], [-1.96, 3.44, 16.27], [-5.89, 3.44, 16.27], [-5.89, -1.58, 17.06], [-3.93, 5.76, 17.06], [-3.93, 0.75, 17.84], [-7.86, 0.75, 17.84], [-1.96, 2.36, 18.74], [-5.89, 2.36, 18.74], [-7.86, 3.97, 19.63], [-3.93, 3.97, 19.63], [-3.93, -1.05, 20.42], [-1.96, 6.29, 20.42], [-1.96, 1.27, 21.2], [-5.89, 1.27, 21.2], [-7.87, 2.88, 22.12], [-3.93, 2.86, 22.09], [-5.89, 4.56, 22.91], [-1.96, 4.52, 22.91], [-1.91, -0.47, 23.88], [-5.97, -0.44, 23.89], [-7.87, 1.91, 24.61], [-3.94, 1.82, 24.57], [-5.9, 3.61, 25.3], [-1.96, 3.54, 25.32], [-3.9, 4.92, 26.31], [-5.83, -2.32, 26.35], [-3.87, -0.06, 27.03], [-11.81, -2.95, 6.88], [-9.85, -0.79, 7.75], [-13.72, -0.71, 7.7], [-13.77, -6.82, 8.78], [-11.77, 0.58, 8.82], [-11.8, -4.99, 9.48], [-9.81, 2.3, 9.52], [-9.78, -2.72, 10.22], [-13.79, -2.7, 10.2], [-7.85, -0.38, 11.2], [-11.79, -0.38, 11.21], [-11.79, -6.02, 12.01], [-9.82, 1.31, 12.01], [-9.82, -4.43, 12.91], [-13.75, -4.43, 12.91], [-7.86, -2.1, 13.69], [-11.78, -2.1, 13.69], [-13.75, 0.22, 14.48], [-9.82, 0.22, 14.48], [-11.78, 1.83, 15.37], [-13.75, -5.51, 15.37], [-7.86, -3.9, 16.27], [-11.78, -3.9, 16.27], [-13.75, -1.58, 17.06], [-9.82, -1.58, 17.06], [-11.78, 0.75, 17.84], [-13.75, -6.59, 17.84], [-9.82, 2.36, 18.74], [-11.78, -4.98, 18.74], [-13.75, -3.38, 19.63], [-9.82, -3.38, 19.63], [-11.78, -1.05, 20.42], [-7.86, -1.05, 20.42], [-9.82, 1.27, 21.2], [-11.78, -6.07, 21.2], [-13.74, -4.48, 22.11], [-9.82, -4.46, 22.11], [-11.78, -2.78, 22.94], [-7.87, -2.78, 22.95], [-9.76, -0.44, 23.97], [-13.82, -0.5, 23.83], [-13.73, -5.51, 24.58], [-11.77, 1.87, 24.6], [-11.78, -3.76, 25.35], [-7.84, -3.68, 25.4], [-9.87, -2.39, 26.42], [-13.78, -2.48, 26.35], [-12.37, 0.04, 26.96], [-14.21, -3.79, 44.32], [-12.43, -2.03, 42.66], [-14.84, -1.31, 40.72], [-14.17, -3.74, 38.83], [-12.39, -1.98, 37.16], [-14.83, -1.3, 34.65], [-14.16, -3.73, 33.15], [-12.38, -1.96, 30.82], [-14.85, -1.22, 29.35], [-10.01, -2.74, 44.32], [-8.22, -0.98, 42.66], [-10.64, -0.26, 40.72], [-9.96, -2.69, 38.83], [-8.18, -0.93, 37.16], [-10.62, -0.25, 34.65], [-9.96, -2.69, 33.15], [-8.07, -0.99, 30.88], [-10.46, -0.18, 29.52], [-13.09, 0.41, 44.32], [-11.31, 2.16, 42.66], [-11.76, -4.46, 40.72], [-13.05, 0.46, 38.83], [-11.27, 2.21, 37.16], [-11.75, -4.44, 34.65], [-13.05, 0.46, 33.16], [-11.27, 2.26, 30.91], [-11.71, -4.43, 29.33], [-5.8, -1.69, 44.32], [-4.01, 0.06, 42.66], [-6.43, 0.78, 40.72], [-5.75, -1.64, 38.83], [-3.97, 0.11, 37.16], [-6.41, 0.8, 34.65], [-5.74, -1.65, 33.17], [-3.96, 0.14, 30.91], [-6.38, 0.86, 29.4], [-8.88, 1.46, 44.32], [-7.1, 3.21, 42.66], [-7.55, -3.41, 40.72], [-8.84, 1.51, 38.83], [-7.06, 3.26, 37.16], [-7.54, -3.4, 34.65], [-8.84, 1.5, 33.17], [-7.1, 3.24, 30.91], [-7.51, -3.43, 29.31], [-1.59, -0.64, 44.32], [-13.55, -6.23, 42.66], [-2.22, 1.83, 40.72], [-1.54, -0.59, 38.83], [-13.51, -6.18, 37.16], [-2.21, 1.85, 34.65], [-1.54, -0.58, 33.17], [-13.49, -6.14, 30.89], [-2.15, 1.94, 29.4], [-4.67, 2.5, 44.32], [-2.89, 4.26, 42.66], [-5.3, 4.98, 40.72], [-4.63, 2.56, 38.83], [-2.85, 4.31, 37.16], [-5.29, 4.99, 34.65], [-4.63, 2.55, 33.16], [-2.83, 4.34, 30.91], [-5.28, 4.97, 29.45]], "relaxed_positions_A": [[-5.92, 4.39, 6.88], [-1.99, -0.79, 7.75], [-5.87, -0.71, 7.7], [-7.87, 0.52, 8.78], [-3.91, 0.58, 8.82], [-5.91, 2.35, 9.48], [-1.95, 2.3, 9.52], [-3.89, 4.63, 10.22], [-5.93, -2.7, 10.2], [-1.95, 6.96, 11.2], [-3.94, -0.38, 11.21], [-5.89, 1.32, 12.01], [-1.96, 1.31, 12.01], [-3.93, 2.91, 12.91], [-7.86, 2.91, 12.91], [-1.96, 5.24, 13.69], [-5.89, 5.24, 13.69], [-5.89, 0.22, 14.48], [-1.96, 0.22, 14.48], [-3.93, 1.83, 15.37], [-7.86, 1.83, 15.37], [-1.96, 3.44, 16.27], [-5.89, 3.44, 16.27], [-5.89, -1.58, 17.06], [-3.93, 5.76, 17.06], [-3.93, 0.75, 17.84], [-7.86, 0.75, 17.84], [-1.96, 2.36, 18.74], [-5.89, 2.36, 18.74], [-7.86, 3.97, 19.63], [-3.93, 3.97, 19.63], [-3.93, -1.05, 20.42], [-1.96, 6.29, 20.42], [-1.96, 1.27, 21.2], [-5.89, 1.27, 21.2], [-7.87, 2.87, 22.1], [-3.93, 2.86, 22.07], [-5.89, 4.54, 22.91], [-1.97, 4.5, 22.92], [-1.9, -0.49, 23.88], [-5.97, -0.46, 23.89], [-7.88, 1.9, 24.59], [-3.94, 1.81, 24.57], [-5.91, 3.57, 25.28], [-1.96, 3.53, 25.3], [-3.91, 4.88, 26.33], [-5.84, -2.38, 26.37], [-3.88, -0.1, 27.01], [-11.81, -2.95, 6.88], [-9.85, -0.79, 7.75], [-13.72, -0.71, 7.7], [-13.77, -6.82, 8.78], [-11.77, 0.58, 8.82], [-11.8, -4.99, 9.48], [-9.81, 2.3, 9.52], [-9.78, -2.72, 10.22], [-13.79, -2.7, 10.2], [-7.85, -0.38, 11.2], [-11.79, -0.38, 11.21], [-11.79, -6.02, 12.01], [-9.82, 1.31, 12.01], [-9.82, -4.43, 12.91], [-13.75, -4.43, 12.91], [-7.86, -2.1, 13.69], [-11.78, -2.1, 13.69], [-13.75, 0.22, 14.48], [-9.82, 0.22, 14.48], [-11.78, 1.83, 15.37], [-13.75, -5.51, 15.37], [-7.86, -3.9, 16.27], [-11.78, -3.9, 16.27], [-13.75, -1.58, 17.06], [-9.82, -1.58, 17.06], [-11.78, 0.75, 17.84], [-13.75, -6.59, 17.84], [-9.82, 2.36, 18.74], [-11.78, -4.98, 18.74], [-13.75, -3.38, 19.63], [-9.82, -3.38, 19.63], [-11.78, -1.05, 20.42], [-7.86, -1.05, 20.42], [-9.82, 1.27, 21.2], [-11.78, -6.07, 21.2], [-13.74, -4.48, 22.09], [-9.82, -4.47, 22.09], [-11.78, -2.8, 22.93], [-7.87, -2.8, 22.94], [-9.77, -0.46, 23.98], [-13.8, -0.51, 23.83], [-13.73, -5.51, 24.57], [-11.77, 1.85, 24.59], [-11.78, -3.78, 25.32], [-7.85, -3.7, 25.36], [-9.87, -2.43, 26.43], [-13.78, -2.51, 26.37], [-12.39, 0.03, 26.96], [-14.21, -3.78, 44.37], [-12.42, -2.03, 42.71], [-14.84, -1.31, 40.77], [-14.16, -3.73, 38.87], [-12.38, -1.98, 37.2], [-14.82, -1.29, 34.7], [-14.16, -3.75, 33.19], [-12.38, -1.98, 30.82], [-14.86, -1.25, 29.34], [-10.0, -2.73, 44.37], [-8.22, -0.98, 42.71], [-10.63, -0.26, 40.77], [-9.95, -2.68, 38.87], [-8.17, -0.93, 37.2], [-10.62, -0.25, 34.7], [-9.96, -2.7, 33.19], [-8.06, -1.01, 30.91], [-10.45, -0.2, 29.52], [-13.08, 0.41, 44.37], [-11.3, 2.17, 42.71], [-11.75, -4.46, 40.77], [-13.04, 0.46, 38.87], [-11.26, 2.22, 37.2], [-11.74, -4.44, 34.7], [-13.04, 0.46, 33.2], [-11.26, 2.25, 30.93], [-11.69, -4.45, 29.33], [-5.79, -1.69, 44.37], [-4.01, 0.07, 42.71], [-6.42, 0.79, 40.77], [-5.75, -1.63, 38.87], [-3.96, 0.12, 37.2], [-6.41, 0.8, 34.7], [-5.73, -1.64, 33.21], [-3.94, 0.13, 30.92], [-6.38, 0.84, 29.43], [-8.88, 1.46, 44.37], [-7.09, 3.21, 42.71], [-7.54, -3.41, 40.77], [-8.83, 1.51, 38.87], [-7.05, 3.26, 37.2], [-7.53, -3.39, 34.7], [-8.83, 1.5, 33.2], [-7.1, 3.24, 30.95], [-7.5, -3.43, 29.32], [-1.58, -0.64, 44.37], [-13.55, -6.22, 42.71], [-2.21, 1.84, 40.77], [-1.54, -0.59, 38.87], [-13.5, -6.17, 37.2], [-2.2, 1.85, 34.7], [-1.53, -0.59, 33.2], [-13.47, -6.15, 30.91], [-2.13, 1.91, 29.42], [-4.67, 2.51, 44.37], [-2.88, 4.26, 42.71], [-5.3, 4.98, 40.77], [-4.62, 2.56, 38.87], [-2.84, 4.31, 37.2], [-5.28, 5.0, 34.7], [-4.62, 2.55, 33.19], [-2.83, 4.33, 30.92], [-5.27, 4.94, 29.46]], "largest_force_eV_per_A": 0.039}, "run_times": ["structure search with the learned potential PET-MAD and D3 (159 atoms): 219 s on 16 vCPUs (AMD EPYC).", "r²SCAN+rVV10 potentials and edges of a bulk crystal in our DFT code (4 atoms): 3 s on 16 vCPUs (AMD EPYC).", "HSE06 band edges of a bulk crystal in our DFT code (4 atoms): 24 s on 16 vCPUs (AMD EPYC).", "r²SCAN+rVV10 relaxation of a slab in our DFT code, 3 runs (96 to 159 atoms): 203 to 2,950 s each on 16 vCPUs (AMD EPYC, Intel Xeon).", "r²SCAN+rVV10 single point of a slab in our DFT code, 2 runs (159 atoms): 547 to 776 s each on 60 vCPUs (AMD EPYC).", "r²SCAN+rVV10 single point of a slab in our DFT code (96 atoms): 178 s on 16 vCPUs (AMD EPYC).", "r²SCAN+rVV10 relaxation of a slab in our DFT code, 2 runs (63 atoms): 61 to 71 s each on 16 vCPUs (AMD EPYC).", "r²SCAN+rVV10 single point of a slab in our DFT code, 2 runs (63 atoms): 46 to 53 s each on 16 vCPUs (AMD EPYC, Intel Xeon)."]}